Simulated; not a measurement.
{"property": "segregation of a dopant, solute or vacancy to a planar fault", "host": "AlAs", "host_structure": "zinc-blende", "fault": "intrinsic stacking fault on (1 1 1)", "guest": "Sn on a site of Al, at a charge of +1", "series": ["Guests on sites of Al at the intrinsic stacking fault on (1 1 1) in zinc-blende AlAs"], "definition": "A segregation energy is that of the cell with the guest at a site, less that with it at the reference, 12.7 Å from the fault's middle. A negative one means that the fault binds the guest. The cell has a uniform background of opposite charge, and no free carriers. The record is for this charge alone, which needn't be the stable one. The fault is polar: in r²SCAN an electron's potential energy steps by +0.049 eV across it, as the height rises towards the cation face. So a positive guest lies 0.049 eV higher anywhere below the fault, until free carriers screen the step. Its energies are shifted to count from the crystal on the other side, with the repeated cell's own field taken out. Every method takes r²SCAN's step, so they agree more than they otherwise would.", "method": "r²SCAN, with plane waves and PAW, in a fixed periodic cell of 192 sites, in which the faults lie 26 Å apart and the guest 13.9 Å from its images. The learned potential PET-MAD, which knows no charge, relaxed 20 starts, with the guest or its neighbours pushed off each site. r²SCAN relaxed every atom, from each ideal site, shaken and without symmetry. The plane waves faded out smoothly about a cutoff of 390 eV, with Gaussian smearing of 0.01 eV, and energies are taken to zero width. The k-mesh was 2×2×1, shifted off Γ. The DFT code's search for lower electronic states ran on each final structure, and included magnetic ones. HSE06 and PBEsol repeated the main sites as single points on r²SCAN's structures, at 300 and 300 eV. The structures were scaled by 0.999 for PBEsol, which brings the pure host to that functional's own volume. There is no spin–orbit coupling, and no vibration or temperature. Neighbours are listed out to 3.00 Å, or to 1.22 times the nearest one's distance if that is more.", "known_errors": "No segregation energy has been checked against a measurement. Wider or longer cells moved ten guests' energies by 0.003 eV (3%) on average, and at most by 0.019. A search with about three times the starts, and harder shakes, changed one of 32 cases drawn at random by over 0.01 eV: an interstitial H, by 0.08. None of those guests had a lone pair.", "segregation_energy_on_the_site_nearest_the_fault's_middle_eV": {"r2SCAN": 0.02, "HSE06": 0.024, "PBEsol": 0.025}, "agreement": "The methods agree on the sign. They span 0.005, or 22% of their mean size.", "lowest_site_near_the_fault": {"height_ang": 3.7, "segregation_energy_eV": {"r2SCAN": 0.014, "HSE06": 0.014, "PBEsol": 0.017}}, "sites": [{"height_ang": 0.41, "segregation_energy_eV": {"r2SCAN": 0.02, "HSE06": 0.024, "PBEsol": 0.025}, "r2SCAN": {"without_the_guest": {"stacking": "hexagonal", "neighbours_ang": "3 As at 2.461, 1 As at 2.467", "bader_charge_e": 2.11}, "neighbours_ang": "4 As at 2.604", "move_off_the_site_ang": 0.01, "bader_charge_e": 0.87, "gap_on_a_mesh_that_misses_the_band_edges_eV": 1.82}}, {"height_ang": -2.88, "segregation_energy_eV": {"r2SCAN": 0.03, "HSE06": 0.034, "PBEsol": 0.033}, "r2SCAN": {"without_the_guest": {"stacking": "hexagonal", "neighbours_ang": "3 As at 2.461, 1 As at 2.467", "bader_charge_e": 2.11}, "neighbours_ang": "4 As at 2.606", "move_off_the_site_ang": 0.0, "bader_charge_e": 0.86, "gap_on_a_mesh_that_misses_the_band_edges_eV": 1.96}}, {"height_ang": 3.7, "segregation_energy_eV": {"r2SCAN": 0.014, "HSE06": 0.014, "PBEsol": 0.017}, "r2SCAN": {"without_the_guest": {"stacking": "cubic", "neighbours_ang": "4 As at 2.459", "bader_charge_e": 2.11}, "neighbours_ang": "4 As at 2.601", "move_off_the_site_ang": 0.01, "bader_charge_e": 0.87, "gap_on_a_mesh_that_misses_the_band_edges_eV": 1.91}}, {"height_ang": 10.25, "segregation_energy_eV": {"r2SCAN": 0.0}, "r2SCAN": {"without_the_guest": {"stacking": "cubic", "neighbours_ang": "4 As at 2.459", "bader_charge_e": 2.11}, "neighbours_ang": "4 As at 2.603", "move_off_the_site_ang": 0.0, "bader_charge_e": 0.86, "gap_on_a_mesh_that_misses_the_band_edges_eV": 1.94}}, {"height_ang": -12.72, "role": "the reference", "stands_at_eV": 0.049, "r2SCAN": {"without_the_guest": {"stacking": "cubic", "neighbours_ang": "4 As at 2.459", "bader_charge_e": 2.11}, "neighbours_ang": "4 As at 2.603", "move_off_the_site_ang": 0.0, "bader_charge_e": 0.86, "gap_on_a_mesh_that_misses_the_band_edges_eV": 1.93}}], "clean_fault_r2SCAN": {"energy_mJ_per_m2": 27.0, "expansion_along_the_normal_ang": 0.024, "volume_for_each_site_ang3": 22.91}, "perfect_crystal_r2SCAN": {"space_group": "F-43m (216)", "unstrained_cell_to_which_the_indices_refer": {"a_ang": 5.679, "b_ang": 5.679, "c_ang": 5.679, "alpha": 90.0, "beta": 90.0, "gamma": 90.0}, "bulk_modulus_at_fixed_shape_and_sites_GPa": 76, "unstrained_gap_eV": 1.81}, "structures_r2SCAN": {"about": "The atoms are those nearest the guest, in Å from it, with z along the fault's normal.", "cell_ang": [[12.047, -6.955, 0.0], [0.0, 13.91, 0.0], [0.0, 0.0, 26.253]], "at_a_height_of_0.41_ang": ["Sn 0.000 0.000 0.000", "As -2.121 -1.225 -0.879", "As 0.000 2.450 -0.878", "As 2.122 -1.225 -0.879", "As 0.000 0.000 2.607", "Al 2.051 3.512 0.011", "Al 4.067 0.020 0.011", "Al -2.016 -3.533 0.011", "Al 2.016 -3.533 0.011", "Al -4.067 0.020 0.010", "Al -2.051 3.512 0.011", "Al -2.054 -1.186 3.312", "Al 0.001 2.372 3.312", "Al 2.055 -1.186 3.312", "Al 0.000 2.334 -3.362", "Al -2.021 -1.167 -3.362", "Al 2.021 -1.167 -3.362", "As 0.000 0.000 -4.125"], "at_the_reference": ["Sn 0.000 0.000 0.000", "As 2.123 1.226 -0.872", "As 0.000 -2.452 -0.872", "As 0.000 0.000 2.603", "As -2.123 1.226 -0.873", "Al 4.066 -0.021 0.015", "Al 2.052 -3.511 0.015", "Al 2.014 3.533 0.015", "Al -2.052 -3.511 0.015", "Al -4.066 -0.021 0.015", "Al -2.015 3.533 0.015", "Al -2.054 -1.185 3.313", "Al 2.053 -1.185 3.313", "Al 0.000 2.372 3.313", "Al 2.015 1.164 -3.347", "Al 0.000 -2.327 -3.347", "Al -2.016 1.164 -3.347"]}, "run_times": ["r²SCAN relaxation of the perfect crystal, in the DFT code (2 atoms): 7 s on 8 vCPUs (AMD EPYC).", "r²SCAN relaxation of a fault, with single points of it and of the perfect crystal, in the DFT code, 2 runs (16 to 28 atoms): 43 to 103 s each on 16 vCPUs (AMD EPYC).", "a search of a guest's sites and forms on the learned potential PET-MAD (192 atoms): 71 s on 16 vCPUs (Intel Xeon).", "r²SCAN runs of the wide cell without a guest, in the DFT code, 2 runs (192 atoms): 53 to 117 s each on 16 vCPUs (AMD EPYC, AMD EPYC 9755).", "r²SCAN relaxation and single point of a guest at one site, in the DFT code, 5 runs (192 atoms): 376 to 578 s each on 16 vCPUs (AMD EPYC, Intel Xeon).", "HSE06 single points on r²SCAN's structures, in the DFT code (192 atoms): 1,500 s on 32 vCPUs (Intel Xeon).", "PBEsol search for the perfect crystal's volume, in the DFT code (2 atoms): 4 s on 8 vCPUs (AMD EPYC).", "PBEsol single points on r²SCAN's structures, in the DFT code, 4 runs (192 atoms): 121 to 265 s each on 16 vCPUs (AMD EPYC, Intel Xeon)."]}